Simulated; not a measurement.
{"film": "amorphous In–Ga oxide (In:Ga = 1:2)", "defect": "one added F", "series": "Added F atoms in amorphous In–Ga oxide (In:Ga = 1:2), from site to site", "method": "Plane-wave PAW DFT in our DFT code, at the one k-point (¼, ¼, ¼) and at the film's own fixed lattice. r²SCAN found the structures, with the middle of a smooth cutoff at 330 eV in the searches and then at 540 eV. HSE06, DD-PBE0 and HISS are single points at those structures, at 510 eV. DD-PBE0 has 1/ε∞ = 0.284 of exact exchange, by the film's calculated ε∞, and HISS is a double range-separated hybrid. An even number of electrons was relaxed without spin, and then tested for a lower magnetic state in r²SCAN, but not in the hybrids. \"HSE06, relaxed\" is no single point, but has each structure converged again in HSE06. At each charge DFT relaxed starting structures about the site. Where a first round of those gave a form of the wanted sort, with an even number of electrons, a learned potential proposed more. The lowest form of that sort was taken, which needn't be the lowest in the cell. Where hops were searched, it then settled, step by step, into any lower minimum that it reaches with its charge kept, either over less than 0.2 eV or, if that minimum is no hop away, by a way no higher than its lowest hop. The film wasn't annealed about it. Only the ion F⁻ was searched, between the film's atoms or in the place of an O that it pushes out. The first starts lay within about 3.5 Å of the chosen O, and were followed wherever they relaxed to. A hop moves the defect by over 1.5 Å, or changes which anions are bonded to each other. It keeps its charge all the way, and in r²SCAN has a barrier back of at least 0.15 eV. Ways on which the charge leaves for a band weren't aimed at, and don't count. A move of under 2.5 Å counts only if the ion both loses a metal and gains one. Changing places with an O was hardly searched. A hop may only cross the void that it's in, and leaving that can take several times as much, so the lowest doesn't show how mobile it is. A hop's barrier is r²SCAN's highest saddle over the start, with no zero-point energy or correction for images. Where it has several, those within 0.1 eV of that one were tested too, and some lower ones, as where its prefactor is large. Its rate adds the waiting time over any of them that lengthens the wait by a quarter or more in some method. An untested one may still be the slowest. A rate is along that one way, and counts no time in any minimum but the start. A hop's end may fall further. A single hop may be undone, so these aren't the activation energies of diffusion. Climbing-image nudged elastic bands (NEBs) ran towards the likeliest neighbouring minima. A saddle was sought at each hump, and any that converged was relaxed down both sides, until saddles, or NEBs with no hump, joined the two ends, or a few rounds had run. The lowest hops found are given, with each sort of end in turn. Rates are from harmonic transition-state theory with quantum modes and no thermal expansion, times Skodje and Truhlar's tunnelling factor for a parabolic barrier. A prefactor is one saddle's rate divided by exp(−barrier/kT), so it includes the zero-point energy, which the barrier leaves out. Every method's rate has r²SCAN's prefactor, in which any other mode within 15 cm⁻¹ of zero counts as 15. The modes are the whole cell's, at the lower cutoff. Structures and charges are r²SCAN's. A way that was still unjoined after a few rounds of NEBs was dropped, unless those put it under every joined hop, in which case more were run. In, Ga and Zn count as bonded to O, F or N within 2.65, 2.35 and 2.5 Å, and to Cl within 0.35 more. Two anions are bonded within 2.1 Å, or 2.3 with Cl. A metal's count of O leaves out an added O₂. Its bond to O is broken or made if it passes that length by 0.15 Å on both sides.", "film's_making": "The film is modelled by 8 cubic, periodic and stoichiometric cells of 180 atoms, with no surface and no hydrogen of their own. A learned potential cooled each from a melt, at 10 K/ps from 1,900 to 700 K, at no pressure. r²SCAN relaxed the cells to zero pressure, though a cube keeps a shear stress of about 1 GPa, and aged them: it put a vacancy (neutral, and +2) or a proton at each O, or a hydride beside each metal atom, relaxed, undid that and relaxed again, and kept any form that was over 0.04 eV lower with no O–O or metal–metal bond. A wider search can still find lower ones. A sputtered or ALD film isn't made so, and its structure may differ.", "known_errors": "At 14 sites of seven such defects in two compositions, r²SCAN's search was repeated with about twice the starts and paths. Two, of F and Cl in an O's place, found lower starts and hadn't ended. Of the others' 14 lowest barriers, eight stayed within 0.05 eV, and six fell, by 3 to 23%, so a lower hop is often missed. Converged again in cells four times as large, in r²SCAN at the lower cutoff, 13 barriers moved by 0.06 eV (root mean square; 4% of their mean), and one of them by about 20%. Another, which moves 26 atoms, didn't converge there. At the same structures, 94 r²SCAN barriers, none of them O₂'s, differed in VASP by 0.05 eV (root mean square; 4% of their mean), and the oxide ion's by 9%. Against the RPA at the same structures, 131 barriers of F, Cl, N₂ and the oxide ion differed by 8% in r²SCAN, 4% in HSE06, 5% in DD-PBE0 and 14% in HISS (root mean squares, over their mean of 1.3 eV). These defects' prefactors weren't tested, and nor was the harmonic approximation.", "lab_check": "We know of no measured barrier or rate that is surely this defect's, so these values are unchecked.", "cell": {"atoms": "In24 Ga48 O108", "side_Å": 13.1, "film's_density_g/cm³": 5.82}, "site": "cell 4, site 93, an O that was chosen at random, apart from its cell's others", "charges": [{"charge": "−1", "start": {"it_is": "a fluoride ion", "its_anions": [{"atom": "F", "its_metals_(and_how_many_O_each_has)": "In at 2.11 Å (4 O), In at 2.13 Å (5 O)", "Bader_charge_e": -0.77}]}, "search": "21 relaxations at neighbouring places, 34 NEBs and 24 saddles, some of which may be the same", "hops": [{"hop": "F moves to another place", "its_move_Å": 3.07, "its_metals": {"kept": "none", "lost": "In2", "gained": "Ga3"}, "saddles_on_the_way": 1, "film's_change": {"furthest_move": "F by 3.07 Å", "move_over_0.5_Å": "1 F, 13 O, 2 In and 3 Ga", "bonds_broken": "4 In–O and 5 Ga–O", "bonds_made": "4 In–O and 4 Ga–O"}, "saddle": {"its_unstable_mode_moves_most": "O", "its_anions": [{"atom": "F", "its_metals_(and_how_many_O_each_has)": "Ga at 2.04 Å (5 O), In at 2.15 Å (4 O)", "Bader_charge_e": -0.79}], "moving_O's_metals": "Ga at 1.84 Å (5 O), Ga at 2.13 Å (5 O), In at 2.36 Å (6 O)", "atoms_within_3.5_Å_of_the_moving_O_xyz": "O 0.00 0.00 0.00; Ga -1.61 -0.34 -0.84; Ga 0.34 -1.36 1.60; In 0.52 2.24 -0.53; Ga 1.40 -0.41 -1.86; O -0.47 -0.58 -2.53; O 2.26 1.02 -0.92; O -0.01 -2.72 0.43; O 0.87 2.19 1.54; O -2.75 0.42 0.50; In -1.22 1.40 2.18; O 0.16 0.01 2.90; O 2.23 -1.03 1.60; O -1.45 2.73 0.28; O -2.21 -2.06 -1.11; O -2.46 1.12 -1.88; O 2.37 -1.97 -1.37; O -2.27 -2.00 1.72; O 0.04 2.22 -2.68; In 2.22 0.85 2.55", "imaginary_wavenumber_cm⁻¹": 99}, "end": {"it_is": "a fluoride ion", "its_anions": [{"atom": "F", "its_metals_(and_how_many_O_each_has)": "Ga at 2.00 Å (4 O), Ga at 2.16 Å (4 O), Ga at 2.23 Å (4 O)", "Bader_charge_e": -0.81}]}, "end_over_the_start_eV": {"r²SCAN": 0.35, "HSE06": 0.29, "DD-PBE0": 0.27, "HISS": 0.3, "HSE06, relaxed": 0.29}, "barrier_eV": {"r²SCAN": 1.19, "HSE06": 1.29, "DD-PBE0": 1.34, "HISS": 1.53, "HSE06, relaxed": 1.3}, "barrier's_range_across_methods": {"eV": 0.34, "percent_of_their_mean": 26}, "zero-point_change_eV": -0.07, "rates": {"100 °C": {"prefactor_THz": 36.0, "log10_of_the_rate_per_second": {"r²SCAN": -2.5, "HSE06": -3.8, "DD-PBE0": -4.5, "HISS": -7.1, "HSE06, relaxed": -4.0}, "range_in_decades": 4.6}, "250 °C": {"prefactor_THz": 25.0, "log10_of_the_rate_per_second": {"r²SCAN": 1.9, "HSE06": 1.0, "DD-PBE0": 0.5, "HISS": -1.3, "HSE06, relaxed": 0.9}, "range_in_decades": 3.3}, "400 °C": {"prefactor_THz": 22.0, "log10_of_the_rate_per_second": {"r²SCAN": 4.4, "HSE06": 3.7, "DD-PBE0": 3.3, "HISS": 1.9, "HSE06, relaxed": 3.6}, "range_in_decades": 2.6}}, "notes": ["Much of the cell rearranges on the way, so its barrier and prefactor may depend strongly on the cell's size."]}, {"hop": "F moves to another place", "its_move_Å": 4.41, "its_metals": {"kept": "none", "lost": "In2", "gained": "InGa2"}, "saddles_on_the_way": 3, "film's_change": {"furthest_move": "F by 4.41 Å", "move_over_0.5_Å": "1 F, 2 In, 4 O and 2 Ga", "bonds_broken": "4 In–O and 2 Ga–O", "bonds_made": "4 In–O and 2 Ga–O"}, "saddle": {"its_unstable_mode_moves_most": "F", "its_anions": [{"atom": "F", "its_metals_(and_how_many_O_each_has)": "Ga at 2.04 Å (4 O), In at 2.23 Å (5 O)", "Bader_charge_e": -0.8}], "atoms_within_3.5_Å_of_the_moving_F_xyz": "F 0.00 0.00 0.00; Ga 0.04 0.54 -1.97; In -0.02 -2.19 -0.45; O 1.12 1.85 -1.11; O -1.10 -0.95 -1.96; O 1.46 -2.07 0.95; O -1.93 -1.80 0.63; In -2.75 -0.31 -0.65; O -2.30 1.78 0.11; In -0.54 3.01 -0.62; O 1.37 1.81 2.21; Ga 3.02 -1.25 0.76; In 3.12 1.47 -0.51", "imaginary_wavenumber_cm⁻¹": 78}, "end": {"it_is": "a fluoride ion", "its_anions": [{"atom": "F", "its_metals_(and_how_many_O_each_has)": "Ga at 1.92 Å (3 O), Ga at 2.32 Å (4 O), In at 2.39 Å (5 O)", "Bader_charge_e": -0.81}]}, "end_over_the_start_eV": {"r²SCAN": 0.45, "HSE06": 0.38, "DD-PBE0": 0.37, "HISS": 0.38, "HSE06, relaxed": 0.39}, "barrier_eV": {"r²SCAN": 1.71, "HSE06": 1.73, "DD-PBE0": 1.77, "HISS": 1.97, "HSE06, relaxed": 1.74}, "barrier's_range_across_methods": {"eV": 0.26, "percent_of_their_mean": 15}, "zero-point_change_eV": -0.03, "rates": {"100 °C": {"prefactor_THz": 5.2, "log10_of_the_rate_per_second": {"r²SCAN": -10.4, "HSE06": -10.6, "DD-PBE0": -11.1, "HISS": -13.9, "HSE06, relaxed": -10.8}, "range_in_decades": 3.5}, "250 °C": {"prefactor_THz": 4.3, "log10_of_the_rate_per_second": {"r²SCAN": -3.8, "HSE06": -4.0, "DD-PBE0": -4.4, "HISS": -6.3, "HSE06, relaxed": -4.1}, "range_in_decades": 2.5}, "400 °C": {"prefactor_THz": 3.9, "log10_of_the_rate_per_second": {"r²SCAN": -0.2, "HSE06": -0.3, "DD-PBE0": -0.6, "HISS": -2.2, "HSE06, relaxed": -0.4}, "range_in_decades": 2.0}}}], "barriers_of_the_other_hops_that_were_found,_in_r²SCAN_at_the_lower_cutoff_eV": [1.78, 1.79, 2.03]}], "note_on_the_runs": "A run of rough relaxations has up to four, with the time of all and the steps of the longest.", "run_times": ["rough r²SCAN relaxations of a search, in our DFT code, 6 runs (181 atoms): 835 to 3,446 s each on 4 vCPUs (AMD EPYC, AMD EPYC 9755, Intel Xeon).", "rough r²SCAN bands, with their saddles and descents, in our DFT code, 34 runs (181 atoms): 215 to 4,436 s each on 4 vCPUs (AMD EPYC, AMD EPYC 9755, Intel Xeon).", "r²SCAN saddle search and single point, in our DFT code, 2 runs (181 atoms): 387 to 430 s each on 8 vCPUs (AMD EPYC 9755).", "single points in HSE06, DD-PBE0, HISS, with the search for lower states, in our DFT code, 4 runs (181 atoms): 40 to 48 s each on one H100.", "HSE06 saddle search and single point, in our DFT code, 2 runs (181 atoms): 28 s each on one H100.", "r²SCAN relaxation and single point, in our DFT code, 2 runs (181 atoms): 312 to 356 s each on 8 vCPUs (AMD EPYC 9755).", "HSE06 relaxation and single point, in our DFT code, 2 runs (181 atoms): 25 to 34 s each on one H100.", "the whole cell's rough r²SCAN force constants, by finite differences, in our DFT code, 3 runs (181 atoms): 255 to 262 s each on one H100."]}